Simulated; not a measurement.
{"material": "P-4m2 InGaSb₂(100) [zincblende (110)] on I-42d ZnGeAs₂(110)", "family": "junctions of semiconductors and insulators", "design": {"substrate": "ZnGeAs2", "film": "InGaSb2", "fit": 1}, "method": "One abrupt interface between two stoichiometric slabs in vacuum, at 0 K, with the film strained to the substrate. Indices are on the axes of each space group's standard setting. Each crystal was relaxed beforehand in r²SCAN+rVV10 in VASP. The learned potential PET-MAD ranked its faces and endings, and with D3 chose the arrangement, and but for magnetic metals and some other magnets set the film's thinning and inner displacements and each slab's far face, which DFT holds as they are. r²SCAN+rVV10 in our DFT code (PAW, 480 eV, dipole correction) relaxed up to 6 Å on each side of the interface, and the same atoms of each slab alone, for up to three pairs of endings. The values are those of the pair with the highest work of separation less the cost of its two cuts, which is the potential's less what the bare slabs gain in DFT. Band edges are those of the unstrained bulk crystals in HSE06, plus any spin–orbit shift from r²SCAN in VASP, lined up by the atoms' potentials in each slab's middle, and followed to the interface along any field there.", "check_against_measurements": {"summary": "The valence offsets were compared with published measurements on 103 pairs, whatever face was measured, and the conduction offsets on 40, many of them derived from measured gaps. They were 0.91 and 0.93 eV off (root mean square). Half of the valence offsets were within 0.38 eV, but 19 missed by over 1 eV, and the worst by 3.9 eV. Sorted afterwards, those with a face that is said to be made neutral by a partly filled plane, or with a warning of a field, did no better than predicting no change, and those with a gap of over 6 eV were about 1.2 eV off. The work and the dipole are unchecked. About a fifth of the library was added after this comparison: most of its magnets, ordered alloys and semimetals, every crystal of over 24 atoms, and those with Pr, Nd or a noble gas.", "properties": {"valence offset": {"bar": "missed, with a mean error in a change of 0.92 eV, against a bar of 0.35 and 1.76 for predicting no change", "least_change_taken_as_resolved": "0.95 eV"}, "conduction offset": {"bar": "missed, with a mean error in a change of 0.70 eV, against a bar of 0.35 and 1.42 for predicting no change", "least_change_taken_as_resolved": "0.95 eV"}}}, "known_limit": "Our DFT code often warns that a k-mesh, which is shifted off Γ, lacks the crystal's symmetry. For 107 bulk crystals with that warning, the HSE06 gaps were within 0.1 eV of VASP's. Its effect on the slabs is untested.", "warnings": ["Under this face, InGaSb₂'s ordered cell has planes with unlike shares of In and Ga, where a random alloy's are alike. So its bare levels and the values belong to this ordering and ending, and needn't be the alloy's.", "InGaSb₂ is a small ordered cell, which stands for a crystal whose mixed atoms are usually disordered. Its gap and band edges may differ from a random one's by a few tenths of an eV.", "Nothing tests how far the two crystals would react in time, or whether this interface could be grown. Other faces, endings or oxygen contents can give very different values."], "caution": "Some of these results are doubtful; see the notes after them.", "substrate": {"formula": "ZnGeAs2", "space_group": "I-42d", "lattice_lengths_A": [5.655, 5.655, 11.166], "face": "(110)", "cells_in_the_ending": 1, "outer_planes_before_relaxing": "ZnGeAs₂, ZnGeAs₂ at 2.0 Å", "on_the_relaxed_bare_face": "each element's outermost atom lies at a depth of 0.0 Å for As, 0.8 Å for Zn and 0.8 Å for Ge", "hse06_gap_eV": 1.02, "r2scan_rvv10_gap_without_spin_orbit_coupling_eV": 0.65, "spin_orbit_coupling_included": true, "bare_ionisation_energy_eV": 5.14, "bare_electron_affinity_eV": 4.12}, "film": {"formula": "InGaSb2", "space_group": "P-4m2", "lattice_lengths_A": [4.445, 4.445, 6.388], "face": "(100)", "cells_in_the_ending": 1, "outer_planes_before_relaxing": "GaSb, InSb at 2.2 Å", "on_the_relaxed_bare_face": "each element's outermost atom lies at a depth of 0.0 Å for Sb, 0.8 Å for Ga and 2.4 Å for In", "note": "The lattice lengths are the unstrained crystal's, and the bare levels the strained film's.", "hse06_gap_eV": 0.11, "r2scan_rvv10_gap_without_spin_orbit_coupling_eV": 0.06, "spin_orbit_coupling_included": true, "bare_ionisation_energy_eV": 4.64, "bare_electron_affinity_eV": 4.53}, "fit": "3 cells of InGaSb₂(100) on 2 of ZnGeAs₂(110), with [011] along [1-10], in 89.3 Å² and 156 atoms; the film is strained by +3.3% and +1.5% in the plane and −1.3% along its normal", "values": {"valence_offset_eV": 0.16, "conduction_offset_eV": -0.75, "work_of_separation_J_per_m2": 0.85, "shortest_distance_across_A": 2.42, "interface_dipole_eV": -0.35, "alignment": "straddling (type I), with the lower conduction edge in InGaSb₂ and the higher valence edge in InGaSb₂"}, "standard_errors": {"work_of_separation_J_per_m2": 0.02, "valence_offset_eV": 0.02, "conduction_offset_eV": 0.02, "interface_dipole_eV": 0.04, "shortest_distance_across_A": 0.1}, "definitions": {"valence_offset_eV": "The film's valence edge less the substrate's.", "conduction_offset_eV": "The film's conduction edge less the substrate's.", "work_of_separation_J_per_m2": "The energy to part the interface into two relaxed slabs, with the film still strained.", "shortest_distance_across_A": "The shortest distance between an atom of the substrate and one of the film.", "interface_dipole_eV": "How far joining raises the film's levels against the substrate's, from where a common vacuum level puts them.", "standard_errors": "Rough allowances for tied endings, a field in a slab, charge in r²SCAN's bands or a semimetal's gap on the k-mesh. They aren't statistical, and leave out the method's own error."}, "search": ["the learned potential PET-MAD, with D3's dispersion, relaxed 64 placings of 2 pairs of endings, and has a work of separation of 0.84 J/m² for this one", "ZnGeAs₂ ends, before relaxing and in one cell of its face, in ZnGeAs₂, ZnGeAs₂ at 2.0 Å", "InGaSb₂ ends, before relaxing and in one cell of its face, in GaSb, InSb at 2.2 Å", "InGaSb₂'s indices are on its ordered cell's axes, and its (100) is the (110) face of its parent zincblende"], "other_endings": ["in the same DFT with InGaSb₂ ending in InSb, GaSb at 2.2 Å, which ranks 0.05 J/m² behind: valence offset +0.20 eV, conduction offset −0.71 eV, dipole −0.43 eV and work of separation 0.80 J/m², with a bare ionisation energy of 4.52 eV for InGaSb₂ and In–Ge nearest across (its joined cell's furthest atom, of In, moved 0.70 Å)", "another pair of endings ties with the first, in this ranking or in the potential's alone, so its values could have come first"], "bonding": "shortest distance across 2.42 Å (Ga–As, the film's atom first); contacts within 1.17 times their covalent radii and 0.7 Å of both atoms' shortest: Ga–As 2.2 per nm² at 2.42–2.55 Å, Ga–Ge 1.1 per nm² at 2.52 Å, Sb–Zn 1.1 per nm² at 2.63 Å, Sb–As 2.2 per nm² at 2.64–2.68 Å", "structure": {"cell_A": [[4.657, 6.502, 0.0], [-9.078, 6.502, 0.0], [0.0, 0.0, 57.6]], "symbols": "As Zn Ge As As Zn Ge As As Zn Ge As As Zn Ge As As Zn Ge As As Zn Ge As As Zn Ge As As Zn Ge As As Zn Ge As As Zn Ge As As Zn Ge As As Zn Ge As As Zn Ge As As Zn Ge As As Zn Ge As As Zn Ge As As Zn Ge As As Zn Ge As As Zn Ge As As Zn Ge As As Zn Ge As As Zn Ge As As Zn Ge As As Zn Ge As In Sb Ga Sb In Sb Ga Sb In Sb Ga Sb In Sb Ga Sb In Sb Ga Sb In Sb Ga Sb In Sb Ga Sb In Sb Ga Sb In Sb Ga Sb In Sb Ga Sb In Sb Ga Sb In Sb Ga Sb In Sb Ga Sb In Sb Ga Sb In Sb Ga Sb", "substrate_atoms": 96, "positions_from_the_learned_potential_A": [[1.35, 3.98, 6.61], [-0.75, 3.07, 7.38], [-5.36, 6.15, 7.4], [-3.23, 7.16, 6.84], [-6.75, 7.35, 8.95], [2.26, 3.31, 8.83], [-9.04, 6.49, 8.94], [-4.47, 10.55, 8.98], [-3.32, 7.3, 10.96], [-5.63, 6.5, 10.98], [-1.12, 3.24, 10.97], [1.19, 4.05, 10.94], [-4.45, 10.56, 12.96], [-9.08, 6.5, 12.96], [-6.75, 9.75, 12.96], [-6.78, 7.32, 12.96], [1.2, 4.07, 14.96], [-1.11, 3.25, 14.96], [-5.64, 6.5, 14.96], [-3.35, 7.31, 14.96], [-6.78, 7.31, 16.96], [2.33, 3.25, 16.96], [-9.08, 6.5, 16.96], [-4.45, 10.57, 16.96], [-3.34, 7.32, 18.96], [1.22, 6.5, 18.96], [-1.11, 3.25, 18.96], [1.19, 4.06, 18.96], [-4.45, 10.56, 20.96], [0.0, 0.0, 20.96], [2.33, 3.25, 20.96], [-6.78, 7.32, 20.96], [1.2, 4.07, 22.95], [-1.11, 3.25, 22.96], [-5.64, 6.5, 22.96], [-3.35, 7.31, 22.96], [-6.77, 7.34, 24.95], [2.32, 3.28, 24.97], [0.0, 0.04, 24.95], [-4.47, 10.62, 24.93], [-3.39, 7.39, 26.85], [1.2, 6.39, 27.05], [-1.01, 3.24, 26.99], [1.3, 3.95, 27.09], [-4.54, 10.46, 28.92], [-8.92, 6.46, 28.75], [-6.84, 9.42, 29.17], [-6.54, 7.0, 29.02], [-5.52, 3.98, 6.61], [-2.96, 9.57, 7.38], [1.51, 6.15, 7.4], [3.64, 7.16, 6.84], [0.11, 7.35, 8.95], [-4.6, 3.31, 8.83], [-2.17, 6.49, 8.94], [-2.26, 4.05, 8.98], [3.54, 7.3, 10.96], [1.24, 6.5, 10.98], [-3.33, 9.74, 10.97], [-1.02, 10.55, 10.94], [-2.24, 4.06, 12.96], [-2.21, 6.5, 12.96], [-4.54, 3.25, 12.96], [0.09, 7.32, 12.96], [-5.67, 4.07, 14.96], [-3.32, 9.75, 14.96], [1.22, 6.5, 14.96], [3.52, 7.31, 14.96], [0.09, 7.31, 16.96], [-4.54, 3.25, 16.96], [-2.21, 6.5, 16.96], [-2.24, 4.07, 16.96], [-1.13, 0.81, 18.96], [-5.64, 6.5, 18.96], [-3.32, 9.75, 18.96], [-1.02, 10.56, 18.96], [-2.24, 4.06, 20.96], [-2.21, 6.5, 20.96], [-4.54, 3.25, 20.96], [0.09, 7.32, 20.96], [-5.67, 4.07, 22.95], [-3.32, 9.75, 22.96], [1.22, 6.5, 22.96], [3.52, 7.31, 22.96], [0.11, 7.26, 24.99], [0.14, 9.71, 24.94], [-2.2, 6.49, 24.92], [-2.21, 4.04, 24.99], [3.48, 7.3, 26.94], [-5.64, 6.39, 26.89], [-3.3, 9.79, 26.87], [-0.99, 10.5, 26.92], [-2.33, 4.45, 28.67], [-1.61, 6.8, 28.3], [-4.69, 3.62, 29.19], [0.48, 7.68, 29.1], [2.43, 6.5, 50.25], [1.82, 3.87, 50.99], [0.57, 3.43, 48.67], [-0.09, 0.78, 48.63], [2.85, 6.66, 46.43], [1.99, 3.94, 46.43], [0.53, 3.42, 44.23], [-0.13, 0.77, 44.23], [2.85, 6.66, 42.04], [1.99, 3.94, 42.04], [0.53, 3.42, 39.84], [-0.13, 0.77, 39.85], [2.85, 6.66, 37.65], [1.99, 3.94, 37.65], [0.5, 3.38, 35.51], [-0.13, 0.75, 35.46], [2.75, 6.67, 33.35], [2.06, 3.93, 33.42], [0.81, 3.17, 31.25], [-0.3, 0.77, 31.18], [-3.7, 4.33, 50.25], [0.34, 8.2, 50.99], [-0.9, 7.77, 48.67], [-1.56, 5.12, 48.63], [-3.28, 4.49, 46.43], [0.52, 8.28, 46.43], [-0.94, 7.76, 44.23], [-1.61, 5.1, 44.23], [-3.28, 4.49, 42.04], [0.52, 8.28, 42.04], [-0.94, 7.76, 39.84], [-1.61, 5.1, 39.85], [-3.28, 4.49, 37.65], [0.52, 8.28, 37.65], [-1.02, 7.72, 35.53], [-1.64, 5.05, 35.4], [-3.33, 4.36, 33.19], [0.38, 8.2, 33.32], [-0.85, 7.38, 31.1], [-1.38, 4.72, 31.12], [-5.17, 8.67, 50.25], [-5.79, 6.04, 50.99], [-7.03, 5.6, 48.67], [-3.03, 9.45, 48.63], [-4.75, 8.83, 46.43], [-5.61, 6.11, 46.43], [-7.07, 5.59, 44.23], [-3.08, 9.44, 44.23], [-4.75, 8.83, 42.04], [-5.61, 6.11, 42.04], [-7.07, 5.59, 39.84], [-3.08, 9.44, 39.85], [-4.75, 8.83, 37.65], [-5.61, 6.11, 37.65], [-7.02, 5.62, 35.44], [-3.07, 9.48, 35.44], [-4.63, 8.95, 33.15], [-5.46, 6.22, 33.31], [-7.09, 5.92, 31.27], [-2.93, 9.7, 30.94]], "relaxed_positions_A": [[1.35, 3.98, 6.61], [-0.75, 3.07, 7.38], [-5.36, 6.15, 7.4], [-3.23, 7.16, 6.84], [-6.75, 7.35, 8.95], [2.26, 3.31, 8.83], [-9.04, 6.49, 8.94], [-4.47, 10.55, 8.98], [-3.32, 7.3, 10.96], [-5.63, 6.5, 10.98], [-1.12, 3.24, 10.97], [1.19, 4.05, 10.94], [-4.45, 10.56, 12.96], [-9.08, 6.5, 12.96], [-6.75, 9.75, 12.96], [-6.78, 7.32, 12.96], [1.2, 4.07, 14.96], [-1.11, 3.25, 14.96], [-5.64, 6.5, 14.96], [-3.35, 7.31, 14.96], [-6.78, 7.31, 16.96], [2.33, 3.25, 16.96], [-9.08, 6.5, 16.96], [-4.45, 10.57, 16.96], [-3.34, 7.32, 18.96], [1.22, 6.5, 18.96], [-1.11, 3.25, 18.96], [1.19, 4.06, 18.96], [-4.45, 10.56, 20.96], [0.0, 0.0, 20.96], [2.33, 3.25, 20.96], [-6.78, 7.32, 20.96], [1.2, 4.07, 22.95], [-1.11, 3.25, 22.96], [-5.64, 6.5, 22.96], [-3.35, 7.31, 22.96], [-6.77, 7.34, 24.96], [2.32, 3.27, 24.97], [-0.0, 0.03, 24.95], [-4.47, 10.61, 24.93], [-3.38, 7.39, 26.85], [1.19, 6.39, 27.04], [-1.02, 3.24, 27.01], [1.3, 3.95, 27.1], [-4.53, 10.47, 28.93], [-8.9, 6.46, 28.73], [-6.84, 9.43, 29.18], [-6.52, 7.0, 29.05], [-5.52, 3.98, 6.61], [-2.96, 9.57, 7.38], [1.51, 6.15, 7.4], [3.64, 7.16, 6.84], [0.11, 7.35, 8.95], [-4.6, 3.31, 8.83], [-2.17, 6.49, 8.94], [-2.26, 4.05, 8.98], [3.54, 7.3, 10.96], [1.24, 6.5, 10.98], [-3.33, 9.74, 10.97], [-1.02, 10.55, 10.94], [-2.24, 4.06, 12.96], [-2.21, 6.5, 12.96], [-4.54, 3.25, 12.96], [0.09, 7.32, 12.96], [-5.67, 4.07, 14.96], [-3.32, 9.75, 14.96], [1.22, 6.5, 14.96], [3.52, 7.31, 14.96], [0.09, 7.31, 16.96], [-4.54, 3.25, 16.96], [-2.21, 6.5, 16.96], [-2.24, 4.07, 16.96], [-1.13, 0.81, 18.96], [-5.64, 6.5, 18.96], [-3.32, 9.75, 18.96], [-1.02, 10.56, 18.96], [-2.24, 4.06, 20.96], [-2.21, 6.5, 20.96], [-4.54, 3.25, 20.96], [0.09, 7.32, 20.96], [-5.67, 4.07, 22.95], [-3.32, 9.75, 22.96], [1.22, 6.5, 22.96], [3.52, 7.31, 22.96], [0.11, 7.26, 24.99], [0.14, 9.7, 24.94], [-2.2, 6.48, 24.92], [-2.21, 4.04, 25.01], [3.48, 7.29, 26.95], [-5.64, 6.39, 26.88], [-3.29, 9.8, 26.88], [-0.98, 10.5, 26.93], [-2.34, 4.45, 28.69], [-1.58, 6.8, 28.29], [-4.71, 3.61, 29.21], [0.51, 7.67, 29.13], [2.43, 6.5, 50.26], [1.82, 3.87, 51.0], [0.57, 3.43, 48.67], [-0.09, 0.78, 48.64], [2.85, 6.66, 46.44], [1.99, 3.94, 46.43], [0.53, 3.42, 44.24], [-0.13, 0.77, 44.24], [2.85, 6.66, 42.05], [1.99, 3.94, 42.05], [0.53, 3.42, 39.85], [-0.13, 0.77, 39.85], [2.85, 6.66, 37.66], [1.99, 3.94, 37.66], [0.51, 3.39, 35.51], [-0.14, 0.75, 35.47], [2.74, 6.68, 33.35], [2.07, 3.93, 33.42], [0.81, 3.2, 31.24], [-0.33, 0.8, 31.17], [-3.7, 4.33, 50.26], [0.34, 8.2, 51.0], [-0.9, 7.77, 48.67], [-1.56, 5.12, 48.64], [-3.28, 4.49, 46.44], [0.52, 8.28, 46.43], [-0.94, 7.76, 44.24], [-1.61, 5.1, 44.24], [-3.28, 4.49, 42.05], [0.52, 8.28, 42.05], [-0.94, 7.76, 39.85], [-1.61, 5.1, 39.85], [-3.28, 4.49, 37.66], [0.52, 8.28, 37.66], [-1.03, 7.72, 35.54], [-1.65, 5.04, 35.4], [-3.36, 4.37, 33.2], [0.35, 8.2, 33.33], [-0.85, 7.35, 31.1], [-1.42, 4.71, 31.15], [-5.17, 8.67, 50.26], [-5.79, 6.04, 51.0], [-7.03, 5.6, 48.67], [-3.03, 9.45, 48.64], [-4.75, 8.83, 46.44], [-5.61, 6.11, 46.43], [-7.07, 5.59, 44.24], [-3.08, 9.44, 44.24], [-4.75, 8.83, 42.05], [-5.61, 6.11, 42.05], [-7.07, 5.59, 39.85], [-3.08, 9.44, 39.85], [-4.75, 8.83, 37.66], [-5.61, 6.11, 37.66], [-7.02, 5.62, 35.44], [-3.08, 9.47, 35.45], [-4.61, 8.95, 33.14], [-5.48, 6.23, 33.32], [-7.13, 5.92, 31.28], [-2.91, 9.7, 30.93]], "largest_force_eV_per_A": 0.027}, "notes_on_the_results": {"warnings": ["r²SCAN inverts InGaSb₂'s bands, at least with spin–orbit coupling, so its shifts are those of its p and s levels at Γ, which were told apart once beforehand. Its edges are less sure for that."]}, "run_times": ["structure search with the learned potential PET-MAD and D3 (156 atoms): 412 s on 16 vCPUs (AMD EPYC).", "r²SCAN+rVV10 potentials and edges of a bulk crystal in our DFT code, 2 runs (4 to 8 atoms): 4 to 7 s each on 16 vCPUs (AMD EPYC, Intel Xeon).", "HSE06 band edges of a bulk crystal in our DFT code, 2 runs (4 to 8 atoms): 6 to 28 s each on 16 vCPUs (AMD EPYC, Intel Xeon).", "r²SCAN+rVV10 relaxation of a slab in our DFT code, 5 runs (60 to 156 atoms): 50 to 423 s each on 16 vCPUs (AMD EPYC, Intel Xeon).", "r²SCAN+rVV10 single point of a slab in our DFT code, 5 runs (60 to 156 atoms): 37 to 296 s each on 16 vCPUs (AMD EPYC, Intel Xeon)."]}